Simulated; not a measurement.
{"formula": "AcAl2", "space_group": "P6/mmm", "property": "Bader charges", "method": {"name": "r²SCAN, with Bader's analysis of the density", "program": "our DFT code", "known_error": "In our tests on over 100 crystals, our DFT code's and VASP's mean charges of an element differed by 0.01 e in the median, and by about 0.3 e at most, in perchlorates, where our DFT code's match a calculation with all the electrons."}, "notes": ["A Bader charge is not an oxidation state: in a salt it's usually smaller, and in an alloy it also counts how the atoms share the space.", "Our own script averages the atoms' charges, and gives any maximum of the density on a bond between two like atoms of a non-metal or metalloid to those atoms.", "Electrons between the atoms, as in an electride, count as an atom's unless the density has a maximum there.", "The values leave out spin–orbit coupling."], "values": {"mean_charges_e": {"Ac": 1.53, "Al": -0.77}, "mean_basin_volumes_Å3": {"Ac": 29.1, "Al": 27.6}}, "structure": {"cell": {"a": 4.525, "c": 4.754}, "sites": [["Ac", "1a", 0, 0, 0], ["Al", "2d", "1/3", "2/3", 0.5]], "relaxed_in": "r²SCAN", "starting_structure": "a guess, made by putting other elements into another crystal's structure, and relaxing or resizing it with learned potentials"}, "ground_state": {"method": "r²SCAN", "program": "our DFT code", "energy_above_hull_meV_per_atom": 0, "magnetic_order": "none"}, "run_times": {"this_property": ["Our DFT code, r²SCAN single point with Bader charges (3 atoms, 3,150 k-points): 8 s on 4 vCPUs (AMD EPYC)."]}}